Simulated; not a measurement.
{"formula": "AgV2F12", "space_group": "P-1", "property": "a calculation that gave no result", "of": {"calculation": "magnetocrystalline anisotropy", "settings": {"functional": "r2SCAN", "self-consistent": false}}, "method": {"name": "magnetocrystalline anisotropy, for the crystal as relaxed in r²SCAN+rVV10", "program": "dft"}, "notes": ["The remaining notes are on the crystal's structure and ground state.", "Without a U, the gap in r²SCAN+rVV10 of a compound with moments on an open d shell can be several times too narrow.", "r²SCAN+rVV10 can choose the wrong magnetic order, or give one to a crystal that really has none."], "caution": "The crystal's structure or ground state is in some doubt; see the notes after the results.", "structure": {"cell": {"a": 4.873, "b": 5.241, "c": 8.583, "alpha": 75.7, "beta": 87.54, "gamma": 64.85}, "sites": [["Ag", "1a", 0, 0, 0], ["V", "2i", 0.2379, 0.5244, 0.7252], ["F", "2i", 0.1464, 0.2603, 0.2699], ["F", "2i", 0.1914, 0.2914, 0.6307], ["F", "2i", 0.213, 0.2792, 0.9258], ["F", "2i", 0.2841, 0.7528, 0.5564], ["F", "2i", 0.2956, 0.7362, 0.8612], ["F", "2i", 0.3637, 0.6854, 0.2349]], "relaxed_in": "r²SCAN+rVV10", "starting_structure": "a guess, made by putting other elements into another crystal's structure, and relaxing or resizing it with learned potentials"}, "ground_state": {"method": "r²SCAN+rVV10", "program": "dft", "energy_above_hull_meV_per_atom": 0, "magnetic_order": "ferromagnetic", "kind_of_order_is_decided_in_this_method": false}, "notes_on_the_results": {"notes": ["The anisotropy is not settled, since second variation couldn't be solved, and self-consistent runs alone aren't made for an order of so low a symmetry. The finest k-mesh has 60 points, with a smearing of 0.05 eV.", "The remaining notes are on the crystal's structure and ground state.", "The magnetic order is undecided, since the lowest states are too close to rank with confidence."]}, "run_times": {"this_calculation": ["r²SCAN single point with force-theorem magnetic anisotropy, stopped by an error (15 atoms, 60 k-points, spin-polarised): 33 s on 16 vCPUs (AMD EPYC).", "r²SCAN single point (15 atoms, 60 k-points, spin-polarised): 19 s on 16 vCPUs (AMD EPYC).", "pymatgen, Ewald sums of magnetic dipoles: 1 s on 4 vCPUs (Intel Xeon).", "Together these used 14 vCPU-minutes."]}}